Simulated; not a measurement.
{"material": "Ia-3 Dy₂O₃(110) on F-43m BN(110)", "family": "junctions of semiconductors and insulators", "design": {"substrate": "BN F-43m", "film": "Dy2O3", "fit": 1}, "method": "One abrupt interface between two stoichiometric slabs in vacuum, at 0 K, with the film strained to the substrate. Indices are on the axes of each space group's standard setting. Each crystal was relaxed beforehand in r²SCAN+rVV10 in VASP. The learned potential PET-MAD ranked its faces and endings, and with D3 chose the arrangement, and but for magnetic metals and some other magnets set the film's thinning and inner displacements and each slab's far face, which DFT holds as they are. r²SCAN+rVV10 in our DFT code (PAW, 480 eV, dipole correction) relaxed up to 6 Å on each side of the interface, and the same atoms of each slab alone, for up to three pairs of endings. The values are those of the pair with the highest work of separation less the cost of its two cuts, which is the potential's less what the bare slabs gain in DFT. Band edges are those of the unstrained bulk crystals in HSE06, plus any spin–orbit shift from r²SCAN in VASP, lined up by the atoms' potentials in each slab's middle, and followed to the interface along any field there.", "check_against_measurements": {"summary": "The valence offsets were compared with published measurements on 103 pairs, whatever face was measured, and the conduction offsets on 40, many of them derived from measured gaps. They were 0.91 and 0.93 eV off (root mean square). Half of the valence offsets were within 0.38 eV, but 19 missed by over 1 eV, and the worst by 3.9 eV. Sorted afterwards, those with a face that is said to be made neutral by a partly filled plane, or with a warning of a field, did no better than predicting no change, and those with a gap of over 6 eV were about 1.2 eV off. The work and the dipole are unchecked. About a fifth of the library was added after this comparison: most of its magnets, ordered alloys and semimetals, every crystal of over 24 atoms, and those with Pr, Nd or a noble gas.", "properties": {"valence offset": {"bar": "missed, with a mean error in a change of 0.92 eV, against a bar of 0.35 and 1.76 for predicting no change", "least_change_taken_as_resolved": "0.95 eV"}, "conduction offset": {"bar": "missed, with a mean error in a change of 0.70 eV, against a bar of 0.35 and 1.42 for predicting no change", "least_change_taken_as_resolved": "0.95 eV"}}}, "known_limit": "Where our DFT code holds a lanthanide's 4f shell in the core, it uses pslibrary's PAW files with an added f projector. That projector was set by agreement with VASP, so a repeat in VASP isn't wholly independent. Our DFT code often warns that a k-mesh, which is shifted off Γ, lacks the crystal's symmetry. For 107 bulk crystals with that warning, the HSE06 gaps were within 0.1 eV of VASP's. Its effect on the slabs is untested.", "warnings": ["The 4f electrons of Dy are held in the core, as for a trivalent atom, by pslibrary's PAW files with an added f projector that was set by agreement with VASP.", "Only those faces of Dy₂O₃ that have small cells were tried, so it may have one of lower energy.", "Nothing tests how far the two crystals would react in time, or whether this interface could be grown. Other faces, endings or oxygen contents can give very different values."], "substrate": {"formula": "BN", "space_group": "F-43m", "lattice_lengths_A": [3.611, 3.611, 3.611], "face": "(110)", "cells_in_the_ending": 1, "outer_planes_before_relaxing": "BN, BN at 1.3 Å, BN at 2.6 Å", "on_the_relaxed_bare_face": "each element's outermost atom lies at a depth of 0.0 Å for N and 0.2 Å for B", "hse06_gap_eV": 5.79, "r2scan_rvv10_gap_without_spin_orbit_coupling_eV": 4.96, "spin_orbit_coupling_included": false, "bare_ionisation_energy_eV": 7.96, "bare_electron_affinity_eV": 2.16}, "film": {"formula": "Dy2O3", "space_group": "Ia-3", "lattice_lengths_A": [10.57, 10.57, 10.57], "face": "(110)", "cells_in_the_ending": 1, "outer_planes_before_relaxing": "DyO₃, Dy₃O₂ at 0.4 Å, O at 0.6 Å, Dy₃O₃ at 2.1 Å", "on_the_relaxed_bare_face": "each element's outermost atom lies at a depth of 0.0 Å for O and 0.2 Å for Dy", "note": "The lattice lengths are the unstrained crystal's, and the bare levels the strained film's.", "hse06_gap_eV": 5.49, "r2scan_rvv10_gap_without_spin_orbit_coupling_eV": 4.43, "spin_orbit_coupling_included": true, "bare_ionisation_energy_eV": 6.04, "bare_electron_affinity_eV": 0.54}, "fit": "1 cell of Dy₂O₃(110) on 8 of BN(110), with [1-11] along [1-1-2], in 73.7 Å² and 276 atoms; the film is strained by −3.4% and −3.4% in the plane and +3.2% along its normal", "values": {"valence_offset_eV": -1.11, "conduction_offset_eV": -1.41, "work_of_separation_J_per_m2": 1.84, "shortest_distance_across_A": 1.48, "interface_dipole_eV": -3.03, "alignment": "staggered (type II), with the lower conduction edge in Dy₂O₃ and the higher valence edge in BN"}, "standard_errors": {}, "definitions": {"valence_offset_eV": "The film's valence edge less the substrate's.", "conduction_offset_eV": "The film's conduction edge less the substrate's.", "work_of_separation_J_per_m2": "The energy to part the interface into two relaxed slabs, with the film still strained.", "shortest_distance_across_A": "The shortest distance between an atom of the substrate and one of the film.", "interface_dipole_eV": "How far joining raises the film's levels against the substrate's, from where a common vacuum level puts them."}, "search": ["the learned potential PET-MAD, with D3's dispersion, relaxed 32 placings of 2 pairs of endings, and has a work of separation of 1.89 J/m² for this one", "BN ends, before relaxing and in one cell of its face, in BN, BN at 1.3 Å, BN at 2.6 Å", "Dy₂O₃ ends, before relaxing and in one cell of its face, in DyO₃, Dy₃O₂ at 0.4 Å, O at 0.6 Å, Dy₃O₃ at 2.1 Å", "the potential has no spin, and was given Y in place of Dy"], "other_endings": ["in the same DFT with Dy₂O₃ ending in Dy₃O₃, DyO₃ at 0.4 Å, DyO₃ at 1.9 Å, Dy₃O₂ at 2.2 Å, which ranks 0.12 J/m² behind: valence offset −1.15 eV, conduction offset −1.45 eV, dipole −3.30 eV and work of separation 1.73 J/m², with a bare ionisation energy of 5.81 eV for Dy₂O₃ and O–B nearest across (its joined cell's furthest atom, of O, moved 0.48 Å)"], "bonding": "shortest distance across 1.48 Å (O–B, the film's atom first); contacts within 1.17 times their covalent radii and 0.7 Å of both atoms' shortest: O–B 4.1 per nm² at 1.48–1.53 Å, Dy–N 6.8 per nm² at 2.26–2.96 Å, Dy–B 5.4 per nm² at 2.82–2.93 Å", "structure": {"cell_A": [[5.106, 7.221, 0.0], [-5.106, 7.221, 0.0], [0.0, 0.0, 46.08]], "symbols": "B N B N B N B N B N B N B N B N B N B N B N B N B N B N B N B N B N B N B N B N B N B N B N B N B N B N B N B N B N B N B N B N B N B N B N B N B N B N B N B N B N B N B N B N B N B N B N B N B N B N B N B N B N B N B N B N B N B N B N B N B N B N B N B N B N B N B N B N B N B N B N B N B N B N B N B N B N B N B N B N B N B N B N B N B N B N B N B N Dy O O O Dy Dy O O O Dy O Dy O O Dy Dy O O Dy O Dy O O O Dy Dy O O O Dy O Dy O O Dy Dy O O Dy O Dy O O O Dy Dy O O O Dy O Dy O O Dy Dy O O Dy O Dy O O O Dy Dy O O O Dy O Dy O O Dy Dy O O Dy O Dy O O O Dy Dy O O O Dy O Dy O O Dy Dy O O Dy O", "substrate_atoms": 176, "positions_from_the_learned_potential_A": [[-2.55, 7.03, 7.1], [-1.28, 6.38, 6.89], [-1.28, 5.41, 8.11], [-2.55, 4.53, 8.13], [2.55, 10.83, 9.45], [-1.28, 6.32, 9.43], [-1.28, 5.42, 10.7], [-2.55, 4.51, 10.7], [-2.55, 7.22, 11.98], [-1.28, 6.32, 11.98], [-1.28, 5.42, 13.25], [-2.55, 4.51, 13.25], [-2.55, 3.61, 14.53], [-1.28, 6.32, 14.53], [-1.28, 5.42, 15.81], [-2.55, 4.51, 15.81], [2.56, 10.83, 17.1], [-1.27, 6.31, 17.07], [-1.29, 5.38, 18.37], [-2.55, 4.52, 18.39], [2.59, 10.74, 19.81], [-1.28, 6.38, 19.6], [-2.55, 10.64, 7.1], [-1.28, 9.99, 6.89], [-1.28, 9.02, 8.11], [-2.55, 8.14, 8.13], [-2.55, 7.22, 9.45], [-1.28, 9.93, 9.43], [-1.28, 9.03, 10.7], [-2.55, 8.12, 10.7], [-2.55, 10.83, 11.98], [-1.28, 9.93, 11.98], [-1.28, 9.03, 13.25], [-2.55, 8.12, 13.25], [-2.55, 7.22, 14.53], [-1.28, 9.93, 14.53], [-1.28, 9.03, 15.81], [-2.55, 8.12, 15.81], [-2.55, 7.21, 17.04], [-1.28, 9.93, 17.08], [-1.28, 9.05, 18.39], [-2.55, 8.15, 18.35], [-2.53, 7.04, 19.33], [-1.27, 9.97, 19.65], [-0.0, 3.42, 7.1], [1.28, 2.76, 6.89], [-3.83, 9.02, 8.11], [-0.0, 0.92, 8.13], [0.0, 14.44, 9.45], [1.28, 2.71, 9.43], [-3.83, 9.03, 10.7], [0.0, 0.9, 10.7], [-0.0, 3.61, 11.98], [1.28, 2.71, 11.98], [-3.83, 9.03, 13.25], [0.0, 0.9, 13.25], [5.11, 7.22, 14.53], [1.28, 2.71, 14.53], [1.28, 1.81, 15.81], [-0.0, 0.9, 15.81], [5.09, 7.21, 17.05], [1.28, 2.71, 17.07], [-3.83, 9.02, 18.33], [-0.01, 0.91, 18.35], [-0.02, 14.27, 19.37], [1.26, 2.69, 19.55], [-0.0, 7.03, 7.1], [1.28, 6.38, 6.89], [1.28, 5.41, 8.11], [-0.0, 4.53, 8.13], [0.0, 3.61, 9.45], [1.28, 6.32, 9.43], [1.28, 5.42, 10.7], [0.0, 4.51, 10.7], [-0.0, 7.22, 11.98], [1.28, 6.32, 11.98], [1.28, 5.42, 13.25], [0.0, 4.51, 13.25], [-0.0, 3.61, 14.53], [1.28, 6.32, 14.53], [1.28, 5.42, 15.81], [-0.0, 4.51, 15.81], [-0.0, 3.6, 17.05], [1.27, 6.32, 17.08], [1.29, 5.41, 18.38], [-0.0, 4.52, 18.37], [-0.01, 3.38, 19.35], [1.23, 6.34, 19.59], [-0.0, 10.64, 7.1], [1.28, 9.99, 6.89], [1.28, 9.02, 8.11], [-0.0, 8.14, 8.13], [0.0, 7.22, 9.45], [1.28, 9.93, 9.43], [1.28, 9.03, 10.7], [0.0, 8.12, 10.7], [-0.0, 10.83, 11.98], [1.28, 9.93, 11.98], [1.28, 9.03, 13.25], [-0.0, 8.12, 13.25], [-0.0, 7.22, 14.53], [1.28, 9.93, 14.53], [1.28, 9.03, 15.81], [-0.0, 8.12, 15.81], [0.0, 7.22, 17.05], [1.28, 9.93, 17.07], [1.3, 9.02, 18.37], [-0.01, 8.15, 18.36], [-0.02, 7.04, 19.35], [1.26, 9.96, 19.58], [-0.0, 14.25, 7.1], [-3.83, 6.38, 6.89], [1.28, 12.63, 8.11], [-0.0, 11.76, 8.13], [0.0, 10.83, 9.45], [-3.83, 6.32, 9.43], [1.28, 12.64, 10.7], [0.0, 11.73, 10.7], [5.11, 7.22, 11.98], [-3.83, 6.32, 11.98], [1.28, 12.64, 13.25], [-0.0, 11.73, 13.25], [-0.0, 10.83, 14.53], [-3.83, 6.32, 14.53], [1.28, 12.64, 15.81], [-0.0, 11.73, 15.81], [-0.0, 10.82, 17.05], [-3.83, 6.31, 17.06], [1.29, 12.61, 18.33], [-0.0, 11.75, 18.37], [-0.02, 10.63, 19.37], [-3.81, 6.39, 19.55], [2.55, 7.03, 7.1], [3.83, 6.38, 6.89], [-1.28, 12.63, 8.11], [2.55, 4.53, 8.13], [-2.55, 10.83, 9.45], [3.83, 6.32, 9.43], [3.83, 5.42, 10.7], [2.55, 4.51, 10.7], [2.55, 7.22, 11.98], [3.83, 6.32, 11.98], [3.83, 5.42, 13.25], [2.55, 4.51, 13.25], [2.55, 3.61, 14.53], [3.83, 6.32, 14.53], [3.83, 5.42, 15.81], [2.55, 4.51, 15.81], [2.56, 3.62, 17.11], [3.82, 6.31, 17.08], [3.81, 5.42, 18.41], [2.54, 4.53, 18.42], [2.52, 3.57, 19.78], [3.87, 6.34, 19.64], [2.55, 10.64, 7.1], [-1.28, 2.76, 6.89], [3.83, 9.02, 8.11], [2.55, 8.14, 8.13], [2.55, 7.22, 9.45], [-1.28, 2.71, 9.43], [3.83, 9.03, 10.7], [2.55, 8.12, 10.7], [2.55, 10.83, 11.98], [-1.28, 2.71, 11.98], [3.83, 9.03, 13.25], [2.55, 8.12, 13.25], [2.55, 7.22, 14.53], [-1.28, 2.71, 14.53], [3.83, 9.03, 15.81], [2.55, 8.12, 15.81], [2.55, 7.22, 17.11], [-1.28, 2.71, 17.08], [3.81, 9.02, 18.4], [2.55, 8.14, 18.41], [2.56, 7.15, 19.8], [-1.24, 2.72, 19.64], [-1.6, 7.33, 39.17], [2.67, 5.98, 39.19], [1.93, 9.38, 39.13], [-0.35, 5.57, 39.15], [-1.89, 3.99, 38.95], [-1.76, 11.24, 38.89], [-0.38, 2.51, 38.76], [-3.12, 5.93, 38.83], [-2.54, 9.26, 38.99], [3.53, 7.89, 38.71], [-0.25, 11.19, 37.41], [1.01, 5.98, 37.5], [-0.51, 7.75, 37.34], [0.01, 0.23, 37.16], [1.06, 2.16, 37.21], [1.05, 9.41, 37.12], [2.12, 4.14, 37.08], [-2.53, 3.85, 36.85], [1.11, 12.85, 36.81], [2.36, 7.65, 36.81], [-1.5, 11.0, 35.42], [-0.32, 2.4, 35.34], [0.17, 5.69, 35.35], [-2.71, 9.1, 35.29], [-1.11, 7.6, 35.16], [3.91, 7.62, 35.18], [-2.7, 6.11, 35.04], [0.13, 9.52, 35.02], [-0.35, 12.81, 35.0], [-1.46, 4.2, 34.91], [2.38, 7.56, 33.57], [1.12, 2.38, 33.51], [2.6, 4.14, 33.47], [2.1, 11.06, 33.31], [1.07, 5.79, 33.24], [-4.04, 5.79, 33.24], [0.04, 0.53, 33.17], [-0.46, 7.45, 33.01], [1.03, 9.2, 32.97], [-0.24, 4.03, 32.92], [3.63, 7.39, 31.58], [-2.63, 6.0, 31.47], [-3.1, 9.29, 31.46], [-0.25, 12.7, 31.42], [-1.85, 11.21, 31.31], [-1.77, 3.99, 31.31], [-0.25, 9.71, 31.2], [2.0, 5.9, 31.17], [2.48, 9.19, 31.16], [-1.48, 7.8, 31.04], [-0.24, 3.95, 29.71], [-4.08, 5.99, 29.65], [4.65, 7.75, 29.62], [0.04, 7.45, 29.45], [1.07, 9.4, 29.38], [1.07, 2.18, 29.39], [2.1, 11.36, 29.31], [2.6, 3.84, 29.15], [1.12, 5.59, 29.11], [-2.72, 7.63, 29.06], [-1.48, 3.78, 27.73], [-0.34, 9.61, 27.61], [0.14, 12.9, 27.6], [2.39, 9.09, 27.56], [3.99, 7.6, 27.45], [-1.19, 7.6, 27.45], [2.39, 6.1, 27.34], [0.14, 2.29, 27.31], [-0.34, 5.58, 27.3], [-1.49, 11.42, 27.18], [-2.74, 7.58, 25.86], [1.13, 9.6, 25.78], [-2.49, 4.12, 25.71], [2.1, 3.84, 25.59], [-4.02, 5.79, 25.56], [1.06, 5.78, 25.52], [0.06, 7.74, 25.45], [4.62, 7.44, 25.25], [1.0, 1.98, 25.28], [-0.25, 11.25, 25.24], [-1.46, 7.36, 23.87], [2.45, 5.98, 23.61], [2.02, 9.3, 23.66], [-0.24, 5.41, 23.71], [-1.89, 3.99, 23.5], [-1.74, 11.21, 23.65], [-0.25, 2.54, 23.46], [-3.09, 5.89, 23.5], [-2.61, 9.21, 23.44], [3.62, 7.81, 23.25], [-0.13, 11.14, 22.3], [1.03, 5.93, 21.89], [-0.34, 7.64, 22.04], [0.15, 0.32, 21.87], [1.1, 2.18, 21.8], [0.86, 9.32, 21.73], [2.25, 4.12, 21.14], [-2.56, 4.07, 21.17], [0.93, 12.8, 21.64], [2.43, 7.7, 21.16]], "relaxed_positions_A": [[-2.55, 7.03, 7.1], [-1.28, 6.38, 6.89], [-1.28, 5.41, 8.11], [-2.55, 4.53, 8.13], [2.55, 10.83, 9.45], [-1.28, 6.32, 9.43], [-1.28, 5.42, 10.7], [-2.55, 4.51, 10.7], [-2.55, 7.22, 11.98], [-1.28, 6.32, 11.98], [-1.28, 5.42, 13.25], [-2.55, 4.51, 13.25], [-2.55, 3.61, 14.53], [-1.28, 6.32, 14.53], [-1.28, 5.42, 15.81], [-2.55, 4.51, 15.81], [2.56, 10.82, 17.11], [-1.27, 6.31, 17.07], [-1.29, 5.38, 18.39], [-2.55, 4.51, 18.41], [2.59, 10.75, 19.8], [-1.28, 6.37, 19.6], [-2.55, 10.64, 7.1], [-1.28, 9.99, 6.89], [-1.28, 9.02, 8.11], [-2.55, 8.14, 8.13], [-2.55, 7.22, 9.45], [-1.28, 9.93, 9.43], [-1.28, 9.03, 10.7], [-2.55, 8.12, 10.7], [-2.55, 10.83, 11.98], [-1.28, 9.93, 11.98], [-1.28, 9.03, 13.25], [-2.55, 8.12, 13.25], [-2.55, 7.22, 14.53], [-1.28, 9.93, 14.53], [-1.28, 9.03, 15.81], [-2.55, 8.12, 15.81], [-2.54, 7.21, 17.04], [-1.28, 9.93, 17.09], [-1.28, 9.05, 18.4], [-2.54, 8.15, 18.36], [-2.52, 7.06, 19.34], [-1.27, 9.96, 19.68], [-0.0, 3.42, 7.1], [1.28, 2.76, 6.89], [-3.83, 9.02, 8.11], [-0.0, 0.92, 8.13], [0.0, 14.44, 9.45], [1.28, 2.71, 9.43], [-3.83, 9.03, 10.7], [0.0, 0.9, 10.7], [0.0, 3.61, 11.98], [1.28, 2.71, 11.98], [-3.83, 9.03, 13.25], [0.0, 0.9, 13.25], [5.11, 7.22, 14.53], [1.28, 2.71, 14.53], [1.28, 1.81, 15.81], [0.0, 0.9, 15.81], [5.09, 7.21, 17.06], [1.28, 2.7, 17.07], [-3.83, 9.02, 18.35], [-0.01, 0.91, 18.35], [-0.02, 14.28, 19.38], [1.25, 2.69, 19.56], [-0.0, 7.03, 7.1], [1.28, 6.38, 6.89], [1.28, 5.41, 8.11], [-0.0, 4.53, 8.13], [0.0, 3.61, 9.45], [1.28, 6.32, 9.43], [1.28, 5.42, 10.7], [0.0, 4.51, 10.7], [0.0, 7.22, 11.98], [1.28, 6.32, 11.98], [1.28, 5.42, 13.25], [0.0, 4.51, 13.25], [0.0, 3.61, 14.53], [1.28, 6.32, 14.53], [1.28, 5.42, 15.81], [0.0, 4.51, 15.81], [-0.0, 3.59, 17.05], [1.28, 6.32, 17.08], [1.29, 5.41, 18.39], [-0.0, 4.51, 18.37], [-0.02, 3.39, 19.35], [1.22, 6.34, 19.6], [-0.0, 10.64, 7.1], [1.28, 9.99, 6.89], [1.28, 9.02, 8.11], [-0.0, 8.14, 8.13], [0.0, 7.22, 9.45], [1.28, 9.93, 9.43], [1.28, 9.03, 10.7], [0.0, 8.12, 10.7], [0.0, 10.83, 11.98], [1.28, 9.93, 11.98], [1.28, 9.03, 13.25], [0.0, 8.12, 13.25], [0.0, 7.22, 14.53], [1.28, 9.93, 14.53], [1.28, 9.03, 15.81], [0.0, 8.12, 15.81], [0.0, 7.21, 17.06], [1.28, 9.93, 17.07], [1.3, 9.02, 18.38], [-0.0, 8.15, 18.37], [-0.02, 7.05, 19.36], [1.25, 9.96, 19.59], [-0.0, 14.25, 7.1], [-3.83, 6.38, 6.89], [1.28, 12.63, 8.11], [-0.0, 11.76, 8.13], [0.0, 10.83, 9.45], [-3.83, 6.32, 9.43], [1.28, 12.64, 10.7], [0.0, 11.73, 10.7], [5.11, 7.22, 11.98], [-3.83, 6.32, 11.98], [1.28, 12.64, 13.25], [0.0, 11.73, 13.25], [0.0, 10.83, 14.53], [-3.83, 6.32, 14.53], [1.28, 12.64, 15.81], [0.0, 11.73, 15.81], [0.0, 10.82, 17.06], [-3.83, 6.31, 17.07], [1.3, 12.6, 18.35], [-0.0, 11.75, 18.38], [-0.03, 10.63, 19.36], [-3.81, 6.41, 19.55], [2.55, 7.03, 7.1], [3.83, 6.38, 6.89], [-1.28, 12.63, 8.11], [2.55, 4.53, 8.13], [-2.55, 10.83, 9.45], [3.83, 6.32, 9.43], [3.83, 5.42, 10.7], [2.55, 4.51, 10.7], [2.55, 7.22, 11.98], [3.83, 6.32, 11.98], [3.83, 5.42, 13.25], [2.55, 4.51, 13.25], [2.55, 3.61, 14.53], [3.83, 6.32, 14.53], [3.83, 5.42, 15.81], [2.55, 4.51, 15.81], [2.55, 3.62, 17.11], [3.83, 6.31, 17.08], [3.81, 5.42, 18.43], [2.55, 4.53, 18.43], [2.51, 3.56, 19.78], [3.88, 6.34, 19.66], [2.55, 10.64, 7.1], [-1.28, 2.76, 6.89], [3.83, 9.02, 8.11], [2.55, 8.14, 8.13], [2.55, 7.22, 9.45], [-1.28, 2.71, 9.43], [3.83, 9.03, 10.7], [2.55, 8.12, 10.7], [2.55, 10.83, 11.98], [-1.28, 2.71, 11.98], [3.83, 9.03, 13.25], [2.55, 8.12, 13.25], [2.55, 7.22, 14.53], [-1.28, 2.71, 14.53], [3.83, 9.03, 15.81], [2.55, 8.12, 15.81], [2.55, 7.22, 17.12], [-1.28, 2.7, 17.08], [3.82, 9.02, 18.42], [2.56, 8.14, 18.43], [2.55, 7.15, 19.79], [-1.23, 2.72, 19.67], [-1.68, 7.32, 39.14], [2.6, 5.97, 39.16], [1.86, 9.37, 39.1], [-0.42, 5.56, 39.12], [-1.97, 3.98, 38.92], [-1.83, 11.23, 38.86], [-0.45, 2.5, 38.73], [-3.2, 5.92, 38.79], [-2.61, 9.25, 38.96], [3.46, 7.88, 38.67], [-0.32, 11.19, 37.38], [0.93, 5.97, 37.47], [-0.59, 7.74, 37.31], [-0.07, 0.22, 37.13], [0.99, 2.15, 37.17], [0.97, 9.4, 37.08], [2.05, 4.13, 37.05], [-2.6, 3.85, 36.81], [1.03, 12.84, 36.78], [2.29, 7.65, 36.78], [-1.57, 10.99, 35.39], [-0.39, 2.39, 35.31], [0.1, 5.68, 35.32], [-2.78, 9.09, 35.26], [-1.18, 7.59, 35.13], [3.83, 7.61, 35.15], [-2.78, 6.1, 35.01], [0.05, 9.51, 34.99], [-0.43, 12.8, 34.97], [-1.54, 4.19, 34.88], [2.31, 7.55, 33.53], [1.04, 2.37, 33.48], [2.52, 4.13, 33.44], [2.03, 11.05, 33.28], [1.0, 5.78, 33.21], [-4.11, 5.79, 33.21], [-0.04, 0.52, 33.14], [-0.53, 7.44, 32.98], [0.95, 9.19, 32.94], [-0.31, 4.02, 32.89], [3.55, 7.38, 31.55], [-2.7, 6.0, 31.44], [-3.17, 9.29, 31.42], [-0.33, 12.7, 31.39], [-1.92, 11.2, 31.28], [-1.85, 3.98, 31.28], [-0.32, 9.7, 31.17], [1.93, 5.89, 31.14], [2.4, 9.18, 31.12], [-1.55, 7.79, 31.01], [-0.32, 3.94, 29.68], [-4.16, 5.98, 29.62], [4.58, 7.74, 29.58], [-0.03, 7.44, 29.42], [1.0, 9.39, 29.35], [1.0, 2.17, 29.35], [2.03, 11.35, 29.28], [2.52, 3.83, 29.12], [1.05, 5.58, 29.08], [-2.8, 7.63, 29.03], [-1.56, 3.77, 27.7], [-0.41, 9.61, 27.58], [0.06, 12.9, 27.57], [2.32, 9.09, 27.53], [3.92, 7.59, 27.42], [-1.26, 7.59, 27.42], [2.32, 6.09, 27.31], [0.07, 2.28, 27.28], [-0.41, 5.57, 27.27], [-1.56, 11.41, 27.15], [-2.81, 7.57, 25.84], [1.05, 9.6, 25.75], [-2.57, 4.12, 25.69], [2.03, 3.82, 25.57], [-4.1, 5.78, 25.52], [0.99, 5.77, 25.49], [-0.02, 7.73, 25.43], [4.55, 7.43, 25.24], [0.93, 1.97, 25.24], [-0.33, 11.24, 25.22], [-1.52, 7.35, 23.84], [2.39, 5.98, 23.62], [1.95, 9.29, 23.67], [-0.31, 5.4, 23.69], [-1.97, 3.99, 23.47], [-1.83, 11.19, 23.6], [-0.33, 2.54, 23.46], [-3.15, 5.89, 23.48], [-2.68, 9.19, 23.43], [3.54, 7.82, 23.23], [-0.14, 11.13, 22.36], [0.99, 5.93, 21.87], [-0.39, 7.63, 22.04], [0.12, 0.31, 21.92], [1.01, 2.19, 21.79], [0.81, 9.32, 21.71], [2.23, 4.12, 21.18], [-2.58, 4.08, 21.18], [0.86, 12.79, 21.61], [2.39, 7.7, 21.17]], "largest_force_eV_per_A": 0.108}, "notes_on_the_results": {"warnings": ["In the slab of Dy₂O₃, the elements' potentials have shifted from the bulk's by amounts that differ by 0.26 eV, and their mean places its edges."]}, "run_times": ["structure search with the learned potential PET-MAD and D3 (276 atoms): 1,419 s on 16 vCPUs (AMD EPYC).", "r²SCAN+rVV10 potentials and edges of a bulk crystal in our DFT code, 2 runs (2 to 40 atoms): 5 to 9 s each on 16 vCPUs (AMD EPYC).", "HSE06 band edges of a bulk crystal in our DFT code (2 atoms): 6 s on 16 vCPUs (AMD EPYC).", "HSE06 band edges of a bulk crystal in our DFT code (40 atoms): 116 s on 60 vCPUs (AMD EPYC).", "r²SCAN+rVV10 relaxation of a slab in our DFT code, 7 runs (100 to 276 atoms): 76 to 1,736 s each on 16 vCPUs (AMD EPYC, Intel Xeon).", "r²SCAN+rVV10 single point of a slab in our DFT code, 5 runs (100 to 276 atoms): 89 to 568 s each on 16 vCPUs (AMD EPYC, Intel Xeon)."]}